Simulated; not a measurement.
{"property": "local vibrational modes of a defect", "host": "monoclinic HfO₂", "formula": "HfO2", "defect": "Ti on a site of Hf paired with an interstitial N", "symbol": "Ti_Hf–N_i", "charge": "-1", "space_group_of_the_host": "P2_1/c", "series": ["Local modes of an interstitial N paired with another defect, in monoclinic HfO₂", "Local modes of Ti_Hf–N_i in monoclinic HfO₂, by charge", "Local modes of Ti_Hf–N_i(-1) across hosts"], "method": "Every value is calculated by DFT, and not measured, in the plane-wave PAW program VASP 6.6.1, and is in the meta-GGA r²SCAN unless it's under another method's name. The cell has 96 sites, on the lattice of r²SCAN in our DFT code, with one mean-value k-point, a cutoff of 500 eV and the PAW files Hf_sv_GW, N_GW_new, O_GW_new and Ti_sv_GW. Its charge has a uniform background, and its forces no correction for that. Each run began with a rough one in PBEsol, from neutral atoms, whose mismatch in charge can set off a BRMIX warning there. The form and spin that it starts from were the lowest at this charge in HSE06, in a search of many sites, shapes and spins in our DFT code, on an earlier build, in which this charge is stable for some Fermi levels. That leaves out states whose carrier spreads into the host's bands. Such a search misses a lower form in about 4% of cases. r²SCAN relaxed that start, and moved the light atom (N#1) by ±0.02 Å along three axes. The other force constants began as the perfect supercell's in r²SCAN, with guessed springs for new bonds. Those that a local mode needs were then calculated, by further moves along it, until at least 95% of it lay along calculated moves. That analysis is by our own code. To compare methods, the screened hybrid HSE06 and the GGAs PBEsol and RPBE were each set to relax the defect in that cell, and to move it there along the highest of those modes, up to three (only the highest of a degenerate set), allowing for a small change in their shape. All keep that one lattice. Each method's own would change its values. There is no dispersion term, spin–orbit coupling, temperature or zero-point expansion of the lattice.", "lab_check": "For modes of heavier atoms, r²SCAN passed a check against 45 measured lines in semiconductors, with none in an oxide. It found no mode for one. Its harmonic values of the rest were 2.0% off on average and 9% at worst, and its changes between defects in one host were 8% off, with the right sign in 269 of the 270 that were over 3%. HSE06 was about 2% off, and PBEsol and RPBE 3 to 4% too low. Over both H and heavier atoms, 45 isotope shifts were 4.6% off. Most of the measured lines were read in abstracts, reviews and tables, and no mode in a gap of the host's bands was among them.", "known_error": "In 95 defects in oxides, nitrides and other crystals with wide gaps, a cell of about twice this size changed local modes by 0.5% on average and 2.6% at most, but for one that relaxed otherwise. A 2×2×2 k-mesh changed those of about 120 defects by 0.2% on average and 3% at most. Harder PAW files at 950 eV changed 115 defects' modes by 0.5% on average and 7% at most. Moving every atom changed three defects' by at most 0.2%. A mode near a band's edge can count as local in one cell and not in another, and one can be missed if it's weakly localised, above all in a gap, or if it lies mostly on a displaced neighbour. Under 1,000 cm⁻¹ HSE06's values, which come from its forces, are now and then rough. ", "definitions": "A local mode here lies outside the perfect crystal's phonon bands (over 1% above their top, or in a gap and 2.5% clear of them), and has at least 30% of its kinetic energy on the light atoms and their neighbours. The defect's other atoms may have modes of their own, which are given apart, and only where they were calculated and lie over 2% above the bands. The point group is that of the atoms within about 3 Å of the defect, to 0.05 Å. Modes that it makes degenerate are given as one, at their mean, since the cell's shape and its k-points can split them, and can lower the point group too. Wavenumbers are harmonic unless they're called anharmonic, and are for each element's commonest isotope. Whether a mode shows in infrared absorption or Raman scattering isn't calculated. A light atom's force constants and own wavenumbers are with every other atom held, along its three principal axes, and aren't lines of a spectrum. Its quartiles are those of the wavenumbers among which its kinetic energy along that axis is shared once all atoms move. Inside the host's bands these are rough, since they rest mostly on the perfect crystal's force constants, and are no sharp lines. A small v is a vacancy.", "notes": ["In the search r²SCAN preferred a somewhat different structure, so in r²SCAN this one may be metastable."], "structure_in_r²SCAN": {"shape": "One O lies between the sites, with 1 N at 1.46 Å, 1 Ti at 1.94 Å, 2 Hf at 2.18 to 2.70 Å and 5 O at 2.32 to 2.67 Å. One Ti lies on a 7-fold site of Hf, with 7 O at 1.94 to 2.49 Å and 1 N at 1.98 Å. One N lies on a 3-fold site of O, with 1 O at 1.46 Å, 1 Ti at 1.98 Å and 2 Hf at 2.17 to 2.21 Å.", "point_group": "C1", "atoms_Å": {"N#1": "0.000 0.000 0.000", "O#2": "-0.139 -1.128 0.914", "Ti#3": "0.991 -1.604 -0.589", "Hf#4": "-1.874 1.091 -0.139", "Hf#5": "0.642 0.565 2.036"}, "largest_force_left_eV/Å": 0.006}, "electrons_in_r²SCAN": {"net_spin_μB": 0, "least_gap_within_one_spin_at_the_k_point_eV": 2.59, "energies_of_other_net_spins_above_it_unrelaxed_eV": {"2 μB": 2.69}}, "top_of_the_host's_phonon_bands_in_r²SCAN": "820 cm⁻¹, from the force constants of a perfect cell of 144 sites. Those lack the long-range field of the longest longitudinal optical waves, which may lie higher, or in a gap. Without that field a gap among the optical bands can also close, and a mode in it then isn't listed.", "local_modes": [{"r²SCAN_wavenumber_cm⁻¹": 942, "degeneracy": 1, "lies": "15% above the host's phonon bands", "motion": "It mainly stretches O#2–N#1.", "shares_of_its_kinetic_energy": {"N#1": 0.54, "O#2": 0.42}, "moves_for_a_longest_of_1": {"N#1": "-0.22 0.82 -0.53", "O#2": "-0.14 -0.57 0.59", "Ti#3": "0.06 -0.05 -0.05"}, "changes_of_bonds_with_those_moves": {"N#1–O#2": 1.77, "N#1–Ti#3": 0.7, "N#1–Hf#4": -0.64, "N#1–Hf#5": 0.35}, "isotopes_in_r²SCAN": [{"change": "¹⁵N in place of ¹⁴N at N#1", "wavenumber_cm⁻¹": 925, "shift_cm⁻¹": -16.7}, {"change": "¹⁸O in place of ¹⁶O at O#2", "wavenumber_cm⁻¹": 920, "shift_cm⁻¹": -21.9}], "by_method_cm⁻¹": {"r²SCAN": 942, "HSE06": 1007, "PBEsol": 952, "RPBE": 912}, "methods'_range_as_%_of_their_mean": 10.0}], "light_atoms_in_r²SCAN": [{"atom": "N#1", "neighbours_Å": {"O#2": 1.458, "Ti#3": 1.975, "Hf#4": 2.172, "Hf#5": 2.208}, "principal_axes": [{"axis": "-0.47 0.78 -0.42", "force_constant_eV/Å²": 30.2, "own_wavenumber_cm⁻¹": 766, "quartiles_cm⁻¹": [590, 750, 940]}, {"axis": "-0.54 0.12 0.83", "force_constant_eV/Å²": 16.1, "own_wavenumber_cm⁻¹": 560, "quartiles_cm⁻¹": [410, 500, 700]}, {"axis": "0.70 0.61 0.37", "force_constant_eV/Å²": 9.9, "own_wavenumber_cm⁻¹": 438, "quartiles_cm⁻¹": [310, 430, 500]}]}], "bonds_by_method_Å": {"N#1–O#2": {"r²SCAN": 1.458, "HSE06": 1.433, "PBEsol": 1.445, "RPBE": 1.471}}, "host_crystal": {"primitive_cell_Å": ["5.1136 0.0000 -0.0068", "0.0000 5.1816 0.0000", "-0.8647 0.0000 5.2237"], "supercell_matrices": {"96 sites": [[0, 0, -2], [2, 0, 1], [-1, -2, 0]]}}, "run_times": ["r²SCAN relaxation, force constants and local modes, in VASP, in the small cell (97 atoms): 2,709 s on 16 vCPUs (Intel Xeon).", "HSE06 relaxation and displacements, in VASP, in the small cell (97 atoms): 4,666 s on 32 vCPUs (AMD EPYC).", "PBEsol relaxation and displacements, in VASP, in the small cell (97 atoms): 773 s on 16 vCPUs (AMD EPYC).", "RPBE relaxation and displacements, in VASP, in the small cell (97 atoms): 889 s on 16 vCPUs (Intel Xeon).", "r²SCAN single point at another spin, in VASP, in the small cell (97 atoms): 210 s on 32 vCPUs (Intel Xeon)."]}